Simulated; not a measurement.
{"formula": "Li3NpN3", "space_group": "Pm-3m", "property": "orbital make-up of the electronic states", "method": {"name": "r²SCAN, with Löwdin's projections of the states", "program": "our DFT code", "known_error": "In our tests on 61 crystals, our DFT code and VASP agreed within 0.05 eV on a centre and 1 point on a share nine times in ten, but another choice of orbitals often changes a share by 10 to 60% of itself, and typically moves a centre by 0.1 eV, or by 0.3 for an early metal's d and 0.7 for a metal's p."}, "notes": ["Our DFT code projects the states on free atoms' orbitals, made orthogonal by Löwdin's method, and our own script averages over energy, so counts and shares are approximate.", "A shell's centre is the mean energy of the middle 80% of its filled states, over all its element's atoms, and its marks are the means around their 10% and 90% points. Its count includes its share of the bonds, so a formally empty shell has one too.", "What a shell has below the lowest energy that is counted, as in the 2s bands of N, O and F, is left out, so its count can be short.", "Energies are from the valence-band top, and states are counted down to −12 eV. A shell may have gaps between its marks, so its centre is a mean and needn't be a level. Weight in a distant band can pull a mark far out, and the centre too.", "In reality the 5f states of Np are much changed by spin–orbit coupling and by correlation, which are left out, so their figures are only a rough guide.", "The shares of the highest filled and the lowest empty state are means over any states that are degenerate with them. Those within 0.3 eV can differ, since a flatter band nearby can outweigh that state.", "The d shell of Np is wide enough to take in part of the neighbours' states, so its weight in the filled states can be too high.", "The remaining notes are on the crystal's structure and ground state.", "A partly filled 5f shell has several states in r²SCAN, and a calculation can end in one that is up to 0.1 eV per atom above the lowest, with another gap and another ranking of the magnetic orders.", "The ground state's moments on neptunium are the spins alone, without the orbital moments that spin–orbit coupling brings. The real moments on neptunium, and their order, may be quite different, or they may vanish.", "r²SCAN puts the filled 5f levels of neptunium too high and the empty ones too low, so the real gap may be much wider than r²SCAN's.", "With spin–orbit coupling a gap in r²SCAN is usually too narrow, so it needn't be nearer the real one than the gap without.", "r²SCAN can choose the wrong magnetic order, or give one to a crystal that really has none."], "caution": "Some of these results are doubtful; see the notes after them.", "values": {"filled_shells": {"Np 6d": {"electrons_per_atom": 2.1, "centre_eV": -3.59, "lower_mark_eV": -5.3, "upper_mark_eV": -2.4}, "Np 5f": {"electrons_per_atom": 3.9, "centre_eV": -1.4, "lower_mark_eV": -3.1, "upper_mark_eV": -0.3}, "N 2p": {"electrons_per_atom": 4.0, "centre_eV": -2.44, "lower_mark_eV": -3.9, "upper_mark_eV": -0.9}}, "shares_within_0.3_eV_of_the_valence_band_top_percent": {"Np 5f": 59, "N 2p": 40, "the rest": 1}, "shares_within_0.3_eV_of_the_conduction_band_bottom_percent": {"Np 5f": 49, "N 2p": 2, "the rest": 49}, "shares_of_the_highest_filled_state_percent": {"N 2p": 99, "the rest": 1}, "shares_of_the_lowest_empty_state_percent": {"Np 5f": 36, "the rest": 64}}, "structure": {"cell": {"a": 4.314}, "sites": [["Li", "3c", 0, 0.5, 0.5], ["Np", "1a", 0, 0, 0], ["N", "3d", 0.5, 0, 0]], "relaxed_in": "r²SCAN", "starting_structure": "a guess, made by putting other elements into another crystal's structure, and relaxing or resizing it with learned potentials"}, "ground_state": {"method": "r²SCAN", "program": "our DFT code", "energy_above_hull_meV_per_atom": 0, "magnetic_order": "antiferromagnetic"}, "notes_on_the_results": {"notes": ["The rest of the states lies in shells that aren't named, such as most elements' outer s, or in no orbital, as between the atoms. At the conduction-band bottom it is so large that the named shells are a poor description. Most metals' empty p shells aren't projected on, so their neighbours' counts and shares take in part of that weight."]}, "run_times": {"this_property": ["Our DFT code, r²SCAN single point with density of states (14 atoms, 5×5×5 k-mesh, 11×11×11 k-mesh for the density of states, spin-polarised): 23 s on 16 vCPUs (AMD EPYC)."]}}